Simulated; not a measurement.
{"material": "Fm-3m MgO(100) on I-43m Li₃NbO₄(100)", "family": "junctions of semiconductors and insulators", "design": {"substrate": "Li3NbO4", "film": "MgO", "fit": 1}, "method": "One abrupt interface between two stoichiometric slabs in vacuum, at 0 K, with the film strained to the substrate. Indices are on the axes of each space group's standard setting. Each crystal was relaxed beforehand in r²SCAN+rVV10 in VASP. The learned potential PET-MAD ranked its faces and endings, and with D3 chose the arrangement, and but for magnetic metals and some other magnets set the film's thinning and inner displacements and each slab's far face, which DFT holds as they are. r²SCAN+rVV10 in our DFT code (PAW, 480 eV, dipole correction) relaxed up to 6 Å on each side of the interface, and the same atoms of each slab alone, for up to three pairs of endings. The values are those of the pair with the highest work of separation less the cost of its two cuts, which is the potential's less what the bare slabs gain in DFT. Band edges are those of the unstrained bulk crystals in HSE06, plus any spin–orbit shift from r²SCAN in VASP, lined up by the atoms' potentials in each slab's middle, and followed to the interface along any field there.", "check_against_measurements": {"summary": "The valence offsets were compared with published measurements on 103 pairs, whatever face was measured, and the conduction offsets on 40, many of them derived from measured gaps. They were 0.91 and 0.93 eV off (root mean square). Half of the valence offsets were within 0.38 eV, but 19 missed by over 1 eV, and the worst by 3.9 eV. Sorted afterwards, those with a face that is said to be made neutral by a partly filled plane, or with a warning of a field, did no better than predicting no change, and those with a gap of over 6 eV were about 1.2 eV off. The work and the dipole are unchecked. About a fifth of the library was added after this comparison: most of its magnets, ordered alloys and semimetals, every crystal of over 24 atoms, and those with Pr, Nd or a noble gas.", "properties": {"valence offset": {"bar": "missed, with a mean error in a change of 0.92 eV, against a bar of 0.35 and 1.76 for predicting no change", "least_change_taken_as_resolved": "0.95 eV"}, "conduction offset": {"bar": "missed, with a mean error in a change of 0.70 eV, against a bar of 0.35 and 1.42 for predicting no change", "least_change_taken_as_resolved": "0.95 eV"}}}, "known_limit": "Our DFT code often warns that a k-mesh, which is shifted off Γ, lacks the crystal's symmetry. For 107 bulk crystals with that warning, the HSE06 gaps were within 0.1 eV of VASP's. Its effect on the slabs is untested.", "warnings": ["Only those faces of Li₃NbO₄ that have small cells were tried, so it may have one of lower energy.", "Nothing tests how far the two crystals would react in time, or whether this interface could be grown. Other faces, endings or oxygen contents can give very different values."], "substrate": {"formula": "Li3NbO4", "space_group": "I-43m", "lattice_lengths_A": [8.359, 8.359, 8.359], "face": "(100)", "cells_in_the_ending": 1, "outer_planes_before_relaxing": "Li₆Nb₂O₈, Li₆Nb₂O₈ at 2.3 Å", "on_the_relaxed_bare_face": "each element's outermost atom lies at a depth of 0.0 Å for O, 0.1 Å for Li and 0.4 Å for Nb", "hse06_gap_eV": 5.48, "r2scan_rvv10_gap_without_spin_orbit_coupling_eV": 4.44, "spin_orbit_coupling_included": true, "bare_ionisation_energy_eV": 7.31, "bare_electron_affinity_eV": 1.83}, "film": {"formula": "MgO", "space_group": "Fm-3m", "lattice_lengths_A": [4.185, 4.185, 4.185], "face": "(100)", "cells_in_the_ending": 1, "outer_planes_before_relaxing": "MgO, MgO at 2.1 Å", "on_the_relaxed_bare_face": "each element's outermost atom lies at a depth of 0.0 Å for O and 0.0 Å for Mg", "note": "The lattice lengths are the unstrained crystal's, and the bare levels the strained film's.", "hse06_gap_eV": 6.69, "r2scan_rvv10_gap_without_spin_orbit_coupling_eV": 5.78, "spin_orbit_coupling_included": false, "bare_ionisation_energy_eV": 6.29, "bare_electron_affinity_eV": -0.4}, "fit": "8 cells of MgO(100) on 1 of Li₃NbO₄(100), with [010] along [001], in 69.9 Å² and 304 atoms; the film is strained by −0.1% and −0.1% in the plane and +0.3% along its normal", "values": {"valence_offset_eV": 0.71, "conduction_offset_eV": 1.92, "work_of_separation_J_per_m2": 2.04, "shortest_distance_across_A": 2.01, "interface_dipole_eV": -0.31, "alignment": "staggered (type II), with the lower conduction edge in Li₃NbO₄ and the higher valence edge in MgO"}, "standard_errors": {}, "definitions": {"valence_offset_eV": "The film's valence edge less the substrate's.", "conduction_offset_eV": "The film's conduction edge less the substrate's.", "work_of_separation_J_per_m2": "The energy to part the interface into two relaxed slabs, with the film still strained.", "shortest_distance_across_A": "The shortest distance between an atom of the substrate and one of the film.", "interface_dipole_eV": "How far joining raises the film's levels against the substrate's, from where a common vacuum level puts them."}, "search": ["the learned potential PET-MAD, with D3's dispersion, relaxed 32 placings, and has a work of separation of 2.35 J/m² for this one", "Li₃NbO₄ ends, before relaxing and in one cell of its face, in Li₆Nb₂O₈, Li₆Nb₂O₈ at 2.3 Å", "MgO ends, before relaxing and in one cell of its face, in MgO, MgO at 2.1 Å"], "other_endings": [], "bonding": "shortest distance across 2.01 Å (O–Li, the film's atom first); contacts within 1.17 times their covalent radii and 0.7 Å of both atoms' shortest: O–Li 8.6 per nm² at 2.01–2.04 Å, Mg–O 11.4 per nm² at 2.08–2.14 Å, O–Nb 2.9 per nm² at 2.20 Å", "structure": {"cell_A": [[8.359, 0.0, 0.0], [0.0, 8.359, 0.0], [0.0, 0.0, 51.2]], "symbols": "Li Li O O Li Li Li Li O O O O O O Nb Nb Nb Nb O O O O O O Li Li Li Li O O Li Li Li Li O O Li Li Li Li O O O O O O Nb Nb Nb Nb O O O O O O Li Li Li Li O O Li Li Li Li O O Li Li Li Li O O O O O O Nb Nb Nb Nb O O O O O O Li Li Li Li O O Li Li Li Li O O Li Li Li Li O O O O O O Nb Nb Nb Nb O O O O O O Li Li Li Li O O Li Li Li Li O O Li Li Li Li O O O O O O Nb Nb Nb Nb O O O O O O Li Li Li Li O O Li Li Mg O Mg O Mg O Mg O Mg O Mg O Mg O Mg O Mg O Mg O Mg O Mg O Mg O Mg O Mg O Mg O Mg O Mg O Mg O Mg O Mg O Mg O Mg O Mg O Mg O Mg O Mg O Mg O Mg O Mg O Mg O Mg O Mg O Mg O Mg O Mg O Mg O Mg O Mg O Mg O Mg O Mg O Mg O Mg O Mg O Mg O Mg O Mg O Mg O Mg O Mg O Mg O Mg O Mg O Mg O Mg O Mg O Mg O Mg O Mg O Mg O Mg O Mg O Mg O Mg O Mg O Mg O Mg O Mg O Mg O Mg O Mg O", "substrate_atoms": 160, "positions_from_the_learned_potential_A": [[7.3, 1.06, 6.82], [1.06, 7.3, 6.83], [3.27, 3.27, 6.71], [5.09, 5.08, 6.7], [7.44, 5.17, 6.8], [0.92, 3.19, 6.8], [5.17, 7.45, 6.8], [3.19, 0.91, 6.8], [1.2, 5.18, 6.77], [7.16, 3.18, 6.77], [5.18, 1.19, 6.77], [3.18, 7.16, 6.76], [7.32, 7.32, 6.95], [1.04, 1.03, 6.95], [5.29, 3.07, 7.04], [3.07, 5.29, 7.04], [1.19, 1.18, 8.79], [7.18, 7.17, 8.79], [3.14, 5.23, 8.89], [5.23, 3.13, 8.89], [3.05, 1.03, 8.95], [5.31, 7.33, 8.95], [7.32, 5.31, 8.95], [1.03, 3.05, 8.95], [5.06, 1.0, 8.97], [3.3, 7.36, 8.97], [7.36, 3.29, 8.97], [1.0, 5.06, 8.97], [7.41, 0.95, 9.02], [0.95, 7.4, 9.02], [3.16, 3.16, 9.14], [5.2, 5.2, 9.14], [3.16, 5.2, 10.91], [5.2, 3.16, 10.91], [7.41, 7.41, 10.94], [0.95, 0.95, 10.94], [3.29, 1.0, 10.99], [5.07, 7.36, 10.99], [1.0, 3.28, 10.99], [7.36, 5.07, 10.99], [5.32, 1.03, 11.02], [3.04, 7.33, 11.02], [1.03, 5.32, 11.02], [7.33, 3.04, 11.02], [3.15, 3.15, 11.12], [5.21, 5.21, 11.12], [1.18, 7.18, 11.16], [7.18, 1.18, 11.16], [5.36, 5.36, 12.98], [3.0, 3.0, 12.98], [7.33, 1.03, 13.02], [1.03, 7.33, 13.02], [7.22, 5.21, 13.13], [1.14, 3.15, 13.13], [3.15, 1.14, 13.13], [5.21, 7.22, 13.13], [0.89, 5.19, 13.15], [7.47, 3.17, 13.15], [3.17, 7.47, 13.15], [5.19, 0.89, 13.15], [3.23, 5.13, 13.21], [5.13, 3.23, 13.21], [7.35, 7.35, 13.28], [1.01, 1.01, 13.28], [7.35, 1.01, 15.05], [1.01, 7.35, 15.05], [3.23, 3.23, 15.11], [5.13, 5.13, 15.11], [7.47, 5.19, 15.17], [0.89, 3.17, 15.17], [5.19, 7.47, 15.17], [3.17, 0.89, 15.17], [1.14, 5.21, 15.19], [7.22, 3.15, 15.19], [5.21, 1.14, 15.19], [3.15, 7.22, 15.19], [7.33, 7.33, 15.3], [1.03, 1.03, 15.3], [5.36, 3.0, 15.34], [3.0, 5.36, 15.34], [1.18, 1.18, 17.16], [7.18, 7.18, 17.16], [3.15, 5.21, 17.2], [5.21, 3.15, 17.2], [3.04, 1.03, 17.31], [5.32, 7.33, 17.31], [7.33, 5.32, 17.31], [1.03, 3.04, 17.31], [5.07, 1.01, 17.33], [3.29, 7.35, 17.33], [7.35, 3.29, 17.33], [1.01, 5.07, 17.33], [7.41, 0.95, 17.39], [0.95, 7.41, 17.39], [3.17, 3.17, 17.45], [5.19, 5.19, 17.45], [3.17, 5.19, 19.23], [5.19, 3.17, 19.23], [7.41, 7.41, 19.29], [0.95, 0.95, 19.29], [3.29, 1.01, 19.35], [5.07, 7.35, 19.35], [1.01, 3.29, 19.35], [7.35, 5.07, 19.35], [5.32, 1.03, 19.37], [3.04, 7.33, 19.37], [1.03, 5.32, 19.37], [7.33, 3.04, 19.37], [3.15, 3.15, 19.48], [5.21, 5.21, 19.48], [1.18, 7.18, 19.52], [7.18, 1.18, 19.52], [5.36, 5.36, 21.33], [3.0, 3.0, 21.33], [7.32, 1.03, 21.39], [1.03, 7.32, 21.39], [7.22, 5.2, 21.49], [1.14, 3.16, 21.49], [3.15, 1.14, 21.49], [5.2, 7.22, 21.49], [0.88, 5.19, 21.48], [7.47, 3.17, 21.48], [3.17, 7.48, 21.49], [5.19, 0.89, 21.48], [3.23, 5.13, 21.59], [5.13, 3.23, 21.59], [7.35, 7.35, 21.57], [1.01, 1.01, 21.57], [7.34, 1.02, 23.35], [1.02, 7.34, 23.35], [3.23, 3.23, 23.5], [5.13, 5.13, 23.49], [7.47, 5.17, 23.51], [0.89, 3.19, 23.51], [5.18, 7.47, 23.51], [3.18, 0.89, 23.51], [1.14, 5.22, 23.55], [7.22, 3.14, 23.55], [5.22, 1.14, 23.55], [3.14, 7.22, 23.55], [7.31, 7.31, 23.6], [1.04, 1.05, 23.6], [5.36, 3.0, 23.68], [3.0, 5.36, 23.68], [1.13, 1.13, 25.45], [7.23, 7.23, 25.45], [3.13, 5.23, 25.57], [5.22, 3.14, 25.57], [3.02, 1.01, 25.65], [5.34, 7.35, 25.65], [7.34, 5.34, 25.65], [1.01, 3.03, 25.65], [5.13, 1.01, 25.68], [3.23, 7.36, 25.68], [7.35, 3.23, 25.69], [1.01, 5.12, 25.68], [7.43, 0.93, 25.67], [0.93, 7.43, 25.67], [3.15, 3.15, 25.7], [5.21, 5.21, 25.7], [3.13, 1.05, 44.48], [3.13, 7.32, 44.5], [3.13, 7.32, 42.39], [3.13, 1.05, 42.38], [3.13, 5.23, 40.3], [3.13, 7.32, 40.28], [3.14, 7.32, 38.2], [5.23, 7.32, 38.2], [3.14, 1.05, 36.1], [3.14, 7.32, 36.1], [3.14, 7.32, 34.0], [1.05, 7.32, 34.0], [3.13, 1.05, 31.9], [3.13, 7.32, 31.92], [3.14, 7.31, 29.81], [3.13, 1.05, 29.83], [3.18, 1.05, 27.72], [3.14, 7.31, 27.75], [7.31, 1.05, 44.48], [7.31, 7.32, 44.5], [7.31, 7.32, 42.39], [7.31, 1.05, 42.38], [7.31, 5.23, 40.3], [7.31, 7.32, 40.28], [7.32, 7.32, 38.2], [1.05, 7.32, 38.2], [7.32, 1.05, 36.1], [7.32, 7.32, 36.1], [7.32, 7.32, 34.0], [5.23, 7.32, 34.0], [7.32, 1.05, 31.9], [7.32, 7.32, 31.92], [7.31, 7.32, 29.81], [7.32, 1.04, 29.82], [7.27, 1.09, 27.72], [7.31, 7.31, 27.69], [1.05, 7.32, 44.48], [1.04, 5.23, 44.5], [1.04, 5.23, 42.39], [1.04, 7.32, 42.38], [1.04, 3.14, 40.3], [1.04, 5.23, 40.28], [1.05, 5.23, 38.2], [3.14, 5.23, 38.2], [1.05, 7.32, 36.1], [1.05, 5.23, 36.1], [1.05, 5.23, 34.0], [7.32, 5.23, 34.0], [1.05, 7.32, 31.9], [1.04, 5.23, 31.92], [1.05, 5.23, 29.81], [1.03, 7.33, 29.82], [1.09, 7.27, 27.72], [1.05, 5.23, 27.75], [3.13, 5.23, 44.48], [3.13, 3.14, 44.5], [3.13, 3.14, 42.39], [3.13, 5.23, 42.38], [3.13, 1.05, 40.3], [3.13, 3.14, 40.28], [3.14, 3.14, 38.2], [5.23, 3.14, 38.2], [3.14, 5.23, 36.1], [3.14, 3.14, 36.1], [3.14, 3.14, 34.0], [1.05, 3.14, 34.0], [3.14, 5.23, 31.9], [3.13, 3.14, 31.92], [3.14, 3.15, 29.8], [3.13, 5.23, 29.84], [3.14, 5.22, 27.67], [3.13, 3.14, 27.75], [5.22, 7.32, 44.48], [5.22, 5.23, 44.5], [5.22, 5.23, 42.39], [5.22, 7.32, 42.38], [5.22, 3.14, 40.3], [5.22, 5.23, 40.28], [5.23, 5.23, 38.2], [7.32, 5.23, 38.2], [5.23, 7.32, 36.1], [5.23, 5.23, 36.1], [5.23, 5.23, 34.0], [3.14, 5.23, 34.0], [5.23, 7.32, 31.89], [5.23, 5.23, 31.92], [5.22, 5.22, 29.8], [5.23, 7.32, 29.83], [5.18, 7.31, 27.72], [5.22, 5.23, 27.75], [7.31, 5.23, 44.48], [7.31, 3.14, 44.5], [7.31, 3.14, 42.39], [7.31, 5.23, 42.38], [7.31, 1.05, 40.3], [7.31, 3.14, 40.28], [7.32, 3.14, 38.2], [1.05, 3.14, 38.2], [7.32, 5.23, 36.1], [7.32, 3.14, 36.1], [7.32, 3.14, 34.0], [5.23, 3.14, 34.0], [7.31, 5.23, 31.89], [7.32, 3.14, 31.92], [7.31, 3.14, 29.81], [7.32, 5.24, 29.83], [7.31, 5.18, 27.72], [7.31, 3.14, 27.75], [1.05, 3.14, 44.48], [1.04, 1.05, 44.5], [1.04, 1.05, 42.39], [1.04, 3.14, 42.38], [1.04, 7.32, 40.3], [1.04, 1.05, 40.28], [1.05, 1.05, 38.2], [3.14, 1.05, 38.2], [1.05, 3.14, 36.1], [1.05, 1.05, 36.1], [1.05, 1.05, 34.0], [7.32, 1.05, 34.0], [1.05, 3.14, 31.89], [1.04, 1.05, 31.92], [1.05, 1.05, 29.81], [1.04, 3.13, 29.83], [1.05, 3.18, 27.72], [1.05, 1.05, 27.69], [5.22, 3.14, 44.48], [5.22, 1.05, 44.5], [5.22, 1.05, 42.39], [5.22, 3.14, 42.38], [5.22, 7.32, 40.3], [5.22, 1.05, 40.28], [5.23, 1.05, 38.2], [7.32, 1.05, 38.2], [5.23, 3.14, 36.1], [5.23, 1.05, 36.1], [5.23, 1.05, 34.0], [3.14, 1.05, 34.0], [5.22, 3.14, 31.9], [5.23, 1.05, 31.92], [5.22, 1.06, 29.81], [5.23, 3.14, 29.84], [5.22, 3.14, 27.67], [5.22, 1.05, 27.75]], "relaxed_positions_A": [[7.3, 1.06, 6.82], [1.06, 7.3, 6.83], [3.27, 3.27, 6.71], [5.09, 5.08, 6.7], [7.44, 5.17, 6.8], [0.92, 3.19, 6.8], [5.17, 7.45, 6.8], [3.19, 0.91, 6.8], [1.2, 5.18, 6.77], [7.16, 3.18, 6.77], [5.18, 1.19, 6.77], [3.18, 7.16, 6.76], [7.32, 7.32, 6.95], [1.04, 1.03, 6.95], [5.29, 3.07, 7.04], [3.07, 5.29, 7.04], [1.19, 1.18, 8.79], [7.18, 7.17, 8.79], [3.14, 5.23, 8.89], [5.23, 3.13, 8.89], [3.05, 1.03, 8.95], [5.31, 7.33, 8.95], [7.32, 5.31, 8.95], [1.03, 3.05, 8.95], [5.06, 1.0, 8.97], [3.3, 7.36, 8.97], [7.36, 3.29, 8.97], [1.0, 5.06, 8.97], [7.41, 0.95, 9.02], [0.95, 7.4, 9.02], [3.16, 3.16, 9.14], [5.2, 5.2, 9.14], [3.16, 5.2, 10.91], [5.2, 3.16, 10.91], [7.41, 7.41, 10.94], [0.95, 0.95, 10.94], [3.29, 1.0, 10.99], [5.07, 7.36, 10.99], [1.0, 3.28, 10.99], [7.36, 5.07, 10.99], [5.32, 1.03, 11.02], [3.04, 7.33, 11.02], [1.03, 5.32, 11.02], [7.33, 3.04, 11.02], [3.15, 3.15, 11.12], [5.21, 5.21, 11.12], [1.18, 7.18, 11.16], [7.18, 1.18, 11.16], [5.36, 5.36, 12.98], [3.0, 3.0, 12.98], [7.33, 1.03, 13.02], [1.03, 7.33, 13.02], [7.22, 5.21, 13.13], [1.14, 3.15, 13.13], [3.15, 1.14, 13.13], [5.21, 7.22, 13.13], [0.89, 5.19, 13.15], [7.47, 3.17, 13.15], [3.17, 7.47, 13.15], [5.19, 0.89, 13.15], [3.23, 5.13, 13.21], [5.13, 3.23, 13.21], [7.35, 7.35, 13.28], [1.01, 1.01, 13.28], [7.35, 1.01, 15.05], [1.01, 7.35, 15.05], [3.23, 3.23, 15.11], [5.13, 5.13, 15.11], [7.47, 5.19, 15.17], [0.89, 3.17, 15.17], [5.19, 7.47, 15.17], [3.17, 0.89, 15.17], [1.14, 5.21, 15.19], [7.22, 3.15, 15.19], [5.21, 1.14, 15.19], [3.15, 7.22, 15.19], [7.33, 7.33, 15.3], [1.03, 1.03, 15.3], [5.36, 3.0, 15.34], [3.0, 5.36, 15.34], [1.18, 1.18, 17.16], [7.18, 7.18, 17.16], [3.15, 5.21, 17.2], [5.21, 3.15, 17.2], [3.04, 1.03, 17.31], [5.32, 7.33, 17.31], [7.33, 5.32, 17.31], [1.03, 3.04, 17.31], [5.07, 1.01, 17.33], [3.29, 7.35, 17.33], [7.35, 3.29, 17.33], [1.01, 5.07, 17.33], [7.41, 0.95, 17.39], [0.95, 7.41, 17.39], [3.17, 3.17, 17.45], [5.19, 5.19, 17.45], [3.17, 5.19, 19.23], [5.19, 3.17, 19.23], [7.41, 7.41, 19.29], [0.95, 0.95, 19.29], [3.29, 1.01, 19.35], [5.07, 7.35, 19.35], [1.01, 3.29, 19.35], [7.35, 5.07, 19.35], [5.32, 1.03, 19.37], [3.04, 7.33, 19.37], [1.03, 5.32, 19.37], [7.33, 3.04, 19.37], [3.15, 3.15, 19.48], [5.21, 5.21, 19.48], [1.18, 7.18, 19.52], [7.18, 1.18, 19.52], [5.36, 5.36, 21.34], [3.0, 3.0, 21.34], [7.33, 1.03, 21.38], [1.03, 7.33, 21.38], [7.22, 5.21, 21.49], [1.14, 3.15, 21.49], [3.15, 1.14, 21.49], [5.21, 7.22, 21.49], [0.89, 5.19, 21.51], [7.47, 3.17, 21.5], [3.17, 7.47, 21.51], [5.19, 0.89, 21.5], [3.23, 5.13, 21.57], [5.13, 3.23, 21.57], [7.35, 7.35, 21.61], [1.01, 1.01, 21.61], [7.34, 1.02, 23.4], [1.02, 7.35, 23.4], [3.23, 3.23, 23.48], [5.13, 5.13, 23.48], [7.47, 5.18, 23.54], [0.89, 3.18, 23.54], [5.18, 7.47, 23.54], [3.18, 0.89, 23.54], [1.14, 5.21, 23.54], [7.22, 3.15, 23.54], [5.21, 1.14, 23.54], [3.15, 7.22, 23.54], [7.31, 7.32, 23.61], [1.04, 1.05, 23.61], [5.36, 3.0, 23.7], [3.0, 5.36, 23.7], [1.13, 1.13, 25.48], [7.23, 7.23, 25.48], [3.14, 5.22, 25.57], [5.22, 3.14, 25.57], [3.02, 1.02, 25.66], [5.34, 7.35, 25.66], [7.35, 5.34, 25.66], [1.01, 3.03, 25.66], [5.13, 1.01, 25.73], [3.23, 7.36, 25.73], [7.35, 3.23, 25.73], [1.0, 5.13, 25.73], [7.42, 0.94, 25.67], [0.93, 7.43, 25.67], [3.14, 3.14, 25.74], [5.22, 5.22, 25.75], [3.13, 1.04, 44.53], [3.13, 7.31, 44.55], [3.13, 7.31, 42.44], [3.13, 1.04, 42.42], [3.13, 5.23, 40.35], [3.13, 7.32, 40.33], [3.13, 7.32, 38.24], [5.22, 7.32, 38.24], [3.13, 1.05, 36.15], [3.13, 7.32, 36.15], [3.13, 7.32, 34.05], [1.04, 7.32, 34.05], [3.13, 1.05, 31.95], [3.13, 7.32, 31.94], [3.14, 7.31, 29.85], [3.12, 1.04, 29.85], [3.18, 1.05, 27.76], [3.14, 7.31, 27.76], [7.31, 1.04, 44.53], [7.31, 7.31, 44.55], [7.31, 7.31, 42.44], [7.31, 1.04, 42.42], [7.31, 5.23, 40.35], [7.31, 7.32, 40.33], [7.31, 7.32, 38.24], [1.04, 7.32, 38.24], [7.31, 1.05, 36.15], [7.31, 7.32, 36.15], [7.31, 7.32, 34.05], [5.22, 7.32, 34.05], [7.31, 1.05, 31.95], [7.32, 7.32, 31.95], [7.31, 7.32, 29.85], [7.32, 1.04, 29.83], [7.27, 1.09, 27.75], [7.31, 7.31, 27.68], [1.04, 7.31, 44.53], [1.04, 5.22, 44.55], [1.04, 5.22, 42.44], [1.04, 7.31, 42.42], [1.04, 3.14, 40.35], [1.04, 5.23, 40.33], [1.04, 5.23, 38.24], [3.13, 5.23, 38.24], [1.04, 7.32, 36.15], [1.04, 5.23, 36.15], [1.04, 5.23, 34.05], [7.31, 5.23, 34.05], [1.04, 7.32, 31.95], [1.04, 5.23, 31.94], [1.05, 5.23, 29.85], [1.03, 7.33, 29.83], [1.09, 7.27, 27.74], [1.05, 5.22, 27.76], [3.13, 5.22, 44.53], [3.13, 3.13, 44.55], [3.13, 3.13, 42.44], [3.13, 5.22, 42.42], [3.13, 1.05, 40.35], [3.13, 3.14, 40.33], [3.13, 3.14, 38.24], [5.22, 3.14, 38.24], [3.13, 5.23, 36.15], [3.13, 3.14, 36.15], [3.13, 3.14, 34.05], [1.04, 3.14, 34.05], [3.14, 5.23, 31.95], [3.13, 3.14, 31.95], [3.14, 3.14, 29.84], [3.13, 5.23, 29.85], [3.14, 5.22, 27.71], [3.14, 3.14, 27.76], [5.22, 7.31, 44.53], [5.22, 5.22, 44.55], [5.22, 5.22, 42.44], [5.22, 7.31, 42.42], [5.22, 3.14, 40.35], [5.22, 5.23, 40.33], [5.22, 5.23, 38.24], [7.31, 5.23, 38.24], [5.22, 7.32, 36.15], [5.22, 5.23, 36.15], [5.22, 5.23, 34.05], [3.13, 5.23, 34.05], [5.22, 7.32, 31.95], [5.23, 5.23, 31.95], [5.22, 5.22, 29.84], [5.23, 7.32, 29.85], [5.18, 7.31, 27.76], [5.22, 5.23, 27.76], [7.31, 5.22, 44.53], [7.31, 3.13, 44.55], [7.31, 3.13, 42.44], [7.31, 5.22, 42.42], [7.31, 1.05, 40.35], [7.31, 3.14, 40.33], [7.31, 3.14, 38.24], [1.04, 3.14, 38.24], [7.31, 5.23, 36.15], [7.31, 3.14, 36.15], [7.31, 3.14, 34.05], [5.22, 3.14, 34.05], [7.31, 5.23, 31.95], [7.32, 3.14, 31.94], [7.31, 3.14, 29.85], [7.32, 5.24, 29.85], [7.31, 5.18, 27.76], [7.31, 3.14, 27.76], [1.04, 3.13, 44.53], [1.04, 1.04, 44.55], [1.04, 1.04, 42.44], [1.04, 3.13, 42.42], [1.04, 7.32, 40.35], [1.04, 1.05, 40.33], [1.04, 1.05, 38.24], [3.13, 1.05, 38.24], [1.04, 3.14, 36.15], [1.04, 1.05, 36.15], [1.04, 1.05, 34.05], [7.31, 1.05, 34.05], [1.05, 3.14, 31.95], [1.04, 1.05, 31.95], [1.05, 1.05, 29.85], [1.04, 3.13, 29.85], [1.05, 3.18, 27.76], [1.05, 1.05, 27.68], [5.22, 3.13, 44.53], [5.22, 1.04, 44.55], [5.22, 1.04, 42.44], [5.22, 3.13, 42.42], [5.22, 7.32, 40.35], [5.22, 1.05, 40.33], [5.22, 1.05, 38.24], [7.31, 1.05, 38.24], [5.22, 3.14, 36.15], [5.22, 1.05, 36.15], [5.22, 1.05, 34.05], [3.13, 1.05, 34.05], [5.22, 3.14, 31.95], [5.23, 1.05, 31.94], [5.22, 1.05, 29.85], [5.23, 3.13, 29.85], [5.22, 3.14, 27.71], [5.22, 1.05, 27.76]], "largest_force_eV_per_A": 0.031}, "run_times": ["structure search with the learned potential PET-MAD and D3 (304 atoms): 486 s on 16 vCPUs (AMD EPYC).", "r²SCAN+rVV10 potentials and edges of a bulk crystal in our DFT code, 2 runs (2 to 32 atoms): 6 to 9 s each on 16 vCPUs (AMD EPYC, Intel Xeon).", "HSE06 band edges of a bulk crystal in our DFT code (32 atoms): 17 s on 60 vCPUs (AMD EPYC).", "HSE06 band edges of a bulk crystal in our DFT code (2 atoms): 4 s on 16 vCPUs (AMD EPYC).", "r²SCAN+rVV10 relaxation of a slab in our DFT code, 3 runs (144 to 304 atoms): 69 to 697 s each on 16 vCPUs (AMD EPYC).", "r²SCAN+rVV10 single point of a slab in our DFT code, 3 runs (144 to 304 atoms): 66 to 678 s each on 16 vCPUs (AMD EPYC, Intel Xeon)."]}